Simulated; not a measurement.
{"reaction": "Ru(Me-amd)2(CO)2 + SiH2I2 → Ru(Me-amd)I(CO)2 + SiH2IN(C(CH3)(NCH3))(CH3)", "what": "Exchange of ligands in the gas: Me-amd on Ru changes places with I on the Si of SiH2I2.", "abbreviations": {"Me-amd": "N,N'-dimethylacetamidinate, C4H9N2"}, "about": "One reaction of two uncharged molecules in the gas. The first is a precursor for atomic layer or chemical vapour deposition, a fragment of one or the product of its earlier exchanges, and the other a co-reactant, etchant, by-product or radical that it may meet. Such reactions run where doses overlap, and are only analogues of those on a surface. The reaction was listed by rule, so the same pair may react faster in another way, and its molecules may never have been made. Each is taken as a monomer, though some, such as BH3 and many of Al's, dimerise. Formulas show which atoms are joined, and no multiple bonds.", "method": {"program": "PySCF 2.15.1, in Gaussian basis sets with density fitting. Elements beyond Kr have scalar-relativistic core potentials, and lighter ones no relativity.", "search": "The learned potential OrbMol-v2 searched each molecule's shapes, conformers and spins. It sought the path from random guesses with the bonds half made, and by drawing the free molecules together, and followed each saddle down on both sides. Isomers of one complex are taken to interconvert freely.", "structures": "The lowest few forms of each molecule and the lowest path's saddles were relaxed in ωB97X-D3(BJ), in def2-TZVP with def2-SVP on C and H. So were that path's intermediates, and the reactants' complex and the deepest one where the potential binds them by over 34 kJ/mol, in one whole spin. That functional also gave the harmonic vibrations (by finite differences), the dipoles, the Mayer bond orders and the Hirshfeld charges, whose free atoms are spherical, spin-restricted Hartree–Fock ones. A structure that is marked as repeated is ωB97X-V's instead, as are its vibrations.", "energies": "Single points on those structures in def2-TZVPD, with no counterpoise correction. ωB97M-V is the main method, and each molecule has the spin that is lowest in it. Open shells are unrestricted, and so is a singlet saddle, pair's complex or molecule with a partly filled d shell, where ωB97X-D3(BJ) finds that lower. Those states were tested for stability only in that functional, from which the others start. The d⁰ molecules of Cr, Ru and Os were tested too, unless a doubt says otherwise, but are taken as open shells only where all four functionals prefer that by 8 kJ/mol or more, since exact exchange favours it. Other singlet molecules are restricted and untested. r²SCAN has no exact exchange, and usually puts barriers too low. Spin–orbit coupling is left out, but for the levels of free O, OH and halogen atoms, which are from separate first-order PBE0 runs in our DFT code.", "thermal_terms": "Ideal gases at 1 bar, of rigid rotors with unscaled harmonic vibrations, each in one conformer. The entropy of modes under about 100 cm⁻¹ is damped by Grimme's formula. All the methods share these terms.", "rates": "Transition-state theory from the free reactants over each saddle, with Eckart's tunnelling. That is in series with their meeting, as hard spheres 5 Å across, and with the products' parting, by detailed balance with such a meeting (or for a single product, with its falling apart at kT/h). They're forward rates, in the limit of high pressure, with any complex in a steady state. An error of 10 kJ/mol changes one eightfold at 300 °C. The shared entropies' error can be tenfold too, and isn't in the spread."}, "known_errors": ["Against measurements on small molecules, ωB97M-V missed three of our five marks. Its reaction enthalpies are off by 7 kJ/mol on average (8%) in 27 cases with no transition metal, which passed, and by 20 (24%) in 14 with one, which missed. Its 16 rates of abstraction are off threefold on average, which passed. Its 12 other rates are off twentyfold, and their changes between like cases by 106%, which missed. The worst are its only two of transition metals: Ti(NMe2)4 with NH3 is ten million times too slow, for no known reason, and Fe(CO)4 with H2, which changes spin, 20,000 times too fast. Its 20 activation energies are off by 7 kJ/mol (42%), which missed. In that order CCSD(T), which lacks that Ti case, is off by 6%, 16%, elevenfold, eightfold and 21%. Four more cases have no calculated rate. Nearly all the rates are of silanes and germanes, and none is of Mo, W, Ru, Rh or Ir, nor of an exchange between centres, a silylation, an addition to an oxo or a transfer of O.", "In 47 random cases with a rate, most of them small, a separate search from other random starts gave one over ten times higher in 1 (2%), by 300,000 times, and over ten times lower in 2.", "DFT refines only the potential's lowest saddle for a stage, unless that fails. "], "molecules": {"Ru(Me-amd)2(CO)2": {"spin": "singlet", "reacting_bonds": ["Ru–N 2.09 Å, order 0.52; summed over that group's 2 donor atoms, 1.02"], "charges_e": ["Ru +0.42"], "dipole_D": 4.55, "symmetry_number": 2}, "SiH2I2": {"spin": "singlet", "reacting_bonds": ["Si–I 2.41 Å, order 1.18"], "charges_e": ["Si +0.24"], "dipole_D": 0.84, "symmetry_number": 2}, "Ru(Me-amd)I(CO)2": {"repeated": "So it was repeated in ωB97X-V, which gave any structure and vibrations here. ", "spin": "singlet", "reacting_bonds": ["Ru–I 2.64 Å, order 0.97"], "charges_e": ["Ru +0.40"], "dipole_D": 7.02, "symmetry_number": 1}, "SiH2IN(C(CH3)(NCH3))(CH3)": {"spin": "singlet", "reacting_bonds": ["Si–N 1.80 Å, order 0.88; summed over that group's 2 donor atoms, 1.41"], "charges_e": ["Si +0.30"], "dipole_D": 7.63, "symmetry_number": 1}}, "reaction_enthalpy_at_298_K_kJ_mol": {"ωB97M-V": -9.8, "PW6B95-D3(BJ)": -15.5, "PBE0-D3(BJ)": -14.4, "r²SCAN-D4": -8.1, "range": "7.4 kJ/mol, 62% of their mean size", "signs": "agree"}, "of_which_zero_point_kJ_mol": 2.1, "reaction_entropy_at_298_K_J_mol_K": 18.0, "ωB97M-V_reaction_free_energy_at_1_bar_kJ_mol": {"100 °C": -17.1, "200 °C": -19.7, "300 °C": -22.5, "400 °C": -25.4}, "paths": [{"whole_spin": "singlet", "tries": 256, "path": "The lowest found. A lower one may exist.", "stages": [{"saddle_between": "the reactants' complex and the products' complex, by descents in DFT", "imaginary_mode_cm-1": "124i", "enthalpy_over_the_free_reactants_at_298_K_kJ_mol": {"ωB97M-V": -19.4, "PW6B95-D3(BJ)": -18.8, "PBE0-D3(BJ)": -13.0, "r²SCAN-D4": 0.6, "range": "20.0 kJ/mol, 154% of their mean size", "signs": "too near zero to tell"}, "of_which_zero_point_kJ_mol": 11.6, "entropy_at_298_K_J_mol_K": -228.4, "parting": ["Ru–N 2.16 Å, order 0.34", "Si–I 2.76 Å, order 0.68"], "forming": ["Ru–I 3.41 Å, order 0.17", "Si–N 1.77 Å, order 0.91"], "other_bonds_between_the_two": ["Ru–Si 3.06 Å, order 0.15", "Ru–H 2.20 Å, order 0.13"], "charge_on_the_first_reactants_atoms_e": 0.42, "structure_Å": "Ru 0.00 0.00 0.00; C -3.85 2.05 -1.21; H -3.72 2.93 -0.56; H -3.60 2.36 -2.23; H -4.91 1.73 -1.17; N -2.94 1.01 -0.73; C -2.68 -0.11 -1.46; C -3.62 -0.49 -2.56; H -4.09 0.39 -3.01; H -4.43 -1.11 -2.12; H -3.13 -1.07 -3.35; N -1.66 -0.83 -1.12; C -1.53 -2.19 -1.65; H -2.50 -2.62 -1.91; H -1.08 -2.82 -0.88; H -0.87 -2.21 -2.53; C 2.31 -1.49 -1.54; H 2.69 -2.51 -1.71; H 2.03 -1.07 -2.52; H 3.15 -0.88 -1.14; N 1.17 -1.50 -0.66; C 1.01 -2.30 0.40; C 1.76 -3.58 0.61; H 2.80 -3.36 0.89; H 1.78 -4.16 -0.33; H 1.31 -4.19 1.40; N 0.11 -1.76 1.19; C -0.40 -2.28 2.44; H -1.50 -2.24 2.44; H -0.09 -3.32 2.62; H -0.04 -1.66 3.29; C 1.44 0.74 0.97; O 2.33 1.14 1.55; C 0.21 1.25 -1.40; O 0.37 1.91 -2.32; I -4.22 -1.17 1.38; Si -2.73 0.93 1.02; H -3.64 1.80 1.78; H -1.55 0.23 1.56; I -1.02 3.09 1.00"}], "lowest_complexes_found": [{"what": "the products' complex", "enthalpy_over_the_free_reactants_at_298_K_kJ_mol": {"ωB97M-V": -127.9, "PW6B95-D3(BJ)": -130.0, "PBE0-D3(BJ)": -122.9, "r²SCAN-D4": -99.8, "range": "30.2 kJ/mol, 25% of their mean size", "signs": "agree"}, "entropy_at_298_K_J_mol_K": -191.0, "parting": ["Ru–N 4.40 Å, order 0.00", "Si–I 3.59 Å, order 0.07"], "forming": ["Ru–I 2.69 Å, order 0.80", "Si–N 1.81 Å, order 0.88; summed over that group's 2 donor atoms, 1.56"], "other_bonds_between_the_two": ["Ru–I 2.77 Å, order 0.53"], "charge_on_the_first_reactants_atoms_e": 0.23}, {"what": "the reactants' complex", "enthalpy_over_the_free_reactants_at_298_K_kJ_mol": {"ωB97M-V": -59.1, "PW6B95-D3(BJ)": -54.2, "PBE0-D3(BJ)": -52.2, "r²SCAN-D4": -35.1, "range": "24.0 kJ/mol, 48% of their mean size", "signs": "agree"}, "entropy_at_298_K_J_mol_K": -208.5, "parting": ["Ru–N 2.15 Å, order 0.35", "Si–I 2.66 Å, order 0.88"], "forming": ["Ru–I 3.83 Å, order 0.07", "Si–N 1.77 Å, order 0.92"], "other_bonds_between_the_two": ["Ru–Si 2.73 Å, order 0.31", "Ru–H 1.72 Å, order 0.38"], "charge_on_the_first_reactants_atoms_e": 0.43}]}], "rates": {"°C": [100, 200, 300, 400], "log10_rate_constant_cm3_per_molecule_and_s": {"ωB97M-V": [-15.6, -15.9, -16.1, -16.2], "PW6B95-D3(BJ)": [-15.7, -16.0, -16.2, -16.3], "PBE0-D3(BJ)": [-16.5, -16.6, -16.7, -16.7], "r²SCAN-D4": [-18.4, -18.1, -17.9, -17.8], "range": [2.8, 2.2, 1.8, 1.6]}, "ωB97M-V_log10_chance_per_collision": [-5.8, -6.2, -6.5, -6.6], "ωB97M-V_limited_at_300_°C_by": "a saddle", "ωB97M-V_tunnelling_factor_at_the_highest_saddle": [1.0, 1.0, 1.0, 1.0]}, "doubts": ["Some of these results are doubtful; see the notes after them."], "notes_on_the_results": {"doubts": ["Its highest saddle lies below the free reactants in electronic energy, where transition-state theory overstates the rate. No barrier was sought on the way into the complex before it."]}, "run_times": ["search over shapes, conformers and spins, with the learned potential OrbMol-v2 (35 atoms): 506 s on 16 vCPUs (AMD EPYC).", "ωB97X-D3(BJ) relaxations and vibrations, and single points in four functionals, in PySCF (35 atoms): 7,007 s on 32 vCPUs (AMD EPYC).", "search over shapes, conformers and spins, with the learned potential OrbMol-v2, 3 runs (5 to 21 atoms): 13 to 193 s each on 4 vCPUs (AMD EPYC).", "ωB97X-D3(BJ) relaxations and vibrations, and single points in four functionals, in PySCF (5 atoms): 118 s on 4 vCPUs (AMD EPYC).", "ωB97X-D3(BJ) relaxations and vibrations, and single points in four functionals, in PySCF (21 atoms): 7,374 s on 16 vCPUs (AMD EPYC).", "ωB97X-D3(BJ) relaxations and vibrations, and single points in four functionals, in PySCF (19 atoms): 1,274 s on 8 vCPUs (AMD EPYC).", "search for a reaction's path, with the learned potential OrbMol-v2, 2 runs (40 atoms): 4,238 to 4,799 s each on 16 vCPUs (AMD EPYC).", "ωB97X-D3(BJ) saddle search and vibrations, and single points in four functionals, in PySCF (40 atoms): 33,319 s on 32 vCPUs (AMD EPYC).", "ωB97X-D3(BJ) relaxation of a complex, its vibrations, and single points in four functionals, in PySCF, 2 runs (40 atoms): 23,169 to 28,685 s each on 32 vCPUs (AMD EPYC, Intel Xeon).", "ωB97X-V relaxations and vibrations, and single points in four functionals, in PySCF (21 atoms): 3,230 s on 32 vCPUs (Intel Xeon)."]}